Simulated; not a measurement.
{"series": "Paramagnetic interstitials in 3C-SiC, at the charge +1", "what_changes": "what is there (a small v is a vacancy)", "about": "These values are gathered from the members' own records, and the series may have further members that aren't given here. A pair of members is compared in the methods that have both. The methods disagree on it if two put it in opposite orders, each by more than any stated margin, and it's otherwise too close to tell if one is within that margin. Signs are counted likewise. A percentage is null where the mean size is within the margin. Agreement between methods doesn't show that they're right.", "quantities": [{"quantity": "the principal hyperfine coupling of ¹³C, for the shell and along the axis where it's largest in HSE06, in MHz", "methods_and_checks": ["These are calculated by DFT in VASP, in HSE06, a dielectric-dependent PBE0, r²SCAN and PBEsol, all at HSE06's static structure, with no spin–orbit coupling. Even in the hybrids, a small isotropic part can be off by tens of per cent or more for that reason, as each record's tests on radicals show. Each cell has one k-point. For the same spin density a coupling goes as 1/S. Against measured couplings, HSE06's median error in size was 7% for nuclei other than transition-metal guests' own, which passed our check, and 39% for those, which missed it: d³ and d⁵ ions were too small, and the d⁷ and d⁸ ions of Co, Ni and Cu too large."], "members": [{"member": "C_i, S = 1/2", "note": "its own record has a further note", "HSE06": 96.9, "DD-PBE0": 91.4, "r²SCAN": 139.0}, {"member": "Si_i, S = 1/2", "note": "its own record has a further note; never the lowest charge; perhaps not the lowest state", "HSE06": 36.5, "DD-PBE0": 36.7, "r²SCAN": 37.3}]}, {"quantity": "the principal hyperfine coupling of ²⁹Si, for the shell and along the axis where it's largest in HSE06, in MHz", "methods_and_checks": ["These are calculated by DFT in VASP, in HSE06, a dielectric-dependent PBE0, r²SCAN and PBEsol, all at HSE06's static structure, with no spin–orbit coupling. Even in the hybrids, a small isotropic part can be off by tens of per cent or more for that reason, as each record's tests on radicals show. Each cell has one k-point. For the same spin density a coupling goes as 1/S. Against measured couplings, HSE06's median error in size was 7% for nuclei other than transition-metal guests' own, which passed our check, and 39% for those, which missed it: d³ and d⁵ ions were too small, and the d⁷ and d⁸ ions of Co, Ni and Cu too large."], "members": [{"member": "C_i, S = 1/2", "note": "its own record has a further note", "HSE06": -58.6, "DD-PBE0": -60.7, "r²SCAN": -62.6}, {"member": "Si_i, S = 1/2", "note": "its own record has a further note; never the lowest charge; perhaps not the lowest state", "HSE06": -678.0, "DD-PBE0": -638.0, "r²SCAN": -660.0}]}]}